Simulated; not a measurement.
{"property": "nucleation of a metal on a surface: a small cluster, flat against heaped", "metal": "Pd", "atoms": 3, "substrate": "Si(111), with one CH₃ on each top Si atom", "series": ["Pd clusters on Si(111), with one CH₃ on each top Si atom, by the number of atoms", "Clusters of 3 atoms on Si(111), with one CH₃ on each top Si atom, by the metal", "Clusters of 3 Pd atoms, by the substrate"], "slab": "The slab was cut from the bulk crystal, with 3 bilayers and an H-capped back. The lowest bilayer and its H are held. Its cell has 99 atoms. A cluster on top may be only metastable, and bindings can't be compared between metals here.", "method": "Plane-wave PAW DFT, with a dipole correction, a 2×2 k-mesh and 0.03 eV of Gaussian smearing, from which the energies are extrapolated to none. r²SCAN+rVV10 (cutoff 510 eV) chose the structures. PBEsol (510 eV) and rev-vdW-DF2 (510 eV) relaxed those again wherever they give a value, with no wider search. All are on r²SCAN+rVV10's lattice. In the DFT code each final energy had a search for lower electronic states with collinear spins, which doesn't try every magnetic order. There is no spin–orbit, zero-point or thermal term, and no vibrations were calculated. The free atom is in each method's lowest state, which needn't be the real atom's.", "search": "The learned potentials PET-MAD-S v1.6.0 and PET-OMat-S v1.0.0 (with D3) and a third one relaxed 454 random, grown and altered starts, some of them as deep as the lone adatom, and any that split or came within 4.3 Å of its periodic image was dropped. r²SCAN+rVV10 at 450 eV on a 1×1 k-mesh shifted off Γ began to relax 32 of their low structures, and went on with 15, of which 4 had the full settings. A potential also chose some of the relaxations' steps, but every structure here ends on DFT's own forces (at most 0.06 eV/Å, or 0.08 in the other relaxed methods).", "definitions": "A cluster is heaped if an atom sits on top of others, or stands over 1.2 Å above one and clearly further from the slab, so an upright one counts. Any other is called flat, and can be tilted, puckered or even three-dimensional. Either may be a saddle. One under which a bond of the slab has parted counts apart, as reacted. Reactions, alloying and defects weren't searched for. But for their difference, the energies are of the lower of flat and heaped, and a positive binding is a gain.", "known_errors": "This method missed our own marks against measurements. In r²SCAN+rVV10, dimers' binding on metals had a median error of 47% (0.09 eV; always guessing the measured median gives 34%), too strong in 6 of 14, with the right sign in 10 of 11 changes over 0.1 eV. Lone atoms' binding, nearly all on metals, had a median error of 26% (0.53 eV; always guessing the measured median gives 15%), too strong in 21 of 26, with the right sign in 48 of 62 changes over 0.1 eV. Whether the flat cluster of six is the lower gave the observed wetting in 50 of 59 pairs, and wrongly said 'wets' in 9 and 'does not wet' in 0, while guessing that metals alone are wetted gets 50. No nitride, silica or passivated face was among these. A search of twice the effort from another seed, on 25 random pairs of this sort, ended over 0.1 eV lower for 8 of 129 structures and as much higher for 1 (by at most 1.2 eV, or 11% of that one's binding against free atoms). It found 6 forms that the first hadn't, and missed 3. With a denser mesh (and a metal one layer thicker) or a wider sheet, the binding per atom of 12 clusters of four against free atoms moved by at most 0.09 eV (2%). Heaped less flat moved by at most 0.11 eV (10% of its mean size), but for one case whose new search missed the lowest heap, by 2.0 eV.", "doubts": ["Bulk Pd is magnetic in r²SCAN+rVV10, which the real metal isn't.", "Some of these results are doubtful; see the notes after them."], "energies_eV": {"heaped less flat, for the whole cluster (positive if flat is lower)": {"r²SCAN+rVV10": -1.03, "PBEsol": -1.15, "rev-vdW-DF2": -0.94}, "binding per atom, against lone adatoms": {"r²SCAN+rVV10": -1.56, "PBEsol": -1.76, "rev-vdW-DF2": -1.35}, "binding of the last atom, against a lone adatom": {"r²SCAN+rVV10": -4.8, "PBEsol": -5.35, "rev-vdW-DF2": -4.17}, "energy per atom over the bulk metal": {"r²SCAN+rVV10": 2.45, "PBEsol": 2.25, "rev-vdW-DF2": 2.32}, "binding per atom, against free atoms": {"r²SCAN+rVV10": 1.99, "PBEsol": 2.19, "rev-vdW-DF2": 1.7}}, "agreement_on_the_sign": {"heaped less flat, for the whole cluster (positive if flat is lower)": "all 3 methods agree", "binding per atom, against lone adatoms": "all 3 methods agree"}, "changes_of_form": ["Of the flat structures that r²SCAN+rVV10 followed, 7 fell apart, 1 reacted with the surface and 4 became heaped. So the one that is given may be barely stable, or a saddle."], "reacted_over_the_lowest_intact_in_r²SCAN+rVV10_eV": -5.43, "structures_in_r²SCAN+rVV10": {"surface_cell_ang": [[11.53, 0.0], [-5.77, 9.99]], "flat": {"shape": "planar", "raised_atoms": 0, "distances_between_neighbours_ang": [2.68, 2.68, 2.68], "each_atom's_nearest_in_the_slab_ang": ["H 1.95, H 2.01, H 2.11, C 2.34", "H 1.95, H 2.00, H 2.12, C 2.34", "H 1.95, H 2.01, H 2.12, C 2.34"], "heights_over_the_clean_slab's_highest_atom_but_H_ang": [1.69, 1.7, 1.69], "largest_move_of_a_slab_atom_but_H_ang": 0.28, "bader_charge_e": 0.02, "atoms'_Hirshfeld_moments_muB": [0.0, 0.0, 0.0], "moment_of_the_cell_muB": 0.0, "highest_filled_and_lowest_empty_level_on_the_mesh_from_the_vacuum_eV": [-4.21, -3.5], "binding_within_the_cluster_lifted_off_and_frozen_eV": 3.87, "binding_of_that_frozen_cluster_to_the_slab_eV": 1.06, "distance_to_its_periodic_image_ang": 9.1, "atoms_from_its_middle_ang": ["Pd 0.94 1.22 0.00", "Pd -1.53 0.21 0.00", "Pd 0.59 -1.43 0.00"], "nearest_slab_atoms_ang": ["H 1.74 -2.21 -1.36", "H 1.03 2.63 -1.35", "H -2.79 -0.41 -1.36", "H -1.11 -1.30 -1.26", "H -0.57 1.61 -1.26", "H 1.68 -0.31 -1.26", "C -2.16 -1.26 -1.71", "C 2.17 -1.23 -1.72", "C -0.02 2.50 -1.71", "H 3.07 1.52 -1.30", "H -0.23 -3.42 -1.30", "H -2.85 1.91 -1.29", "H 3.22 -1.21 -1.42", "H -2.66 -2.18 -1.42", "H -0.57 3.39 -1.42"]}, "heaped": {"shape": "planar", "raised_atoms": 1, "distances_between_neighbours_ang": [2.6, 2.62, 2.66], "each_atom's_nearest_in_the_slab_ang": ["H 2.00, H 2.01, C 2.27, C 2.29, Si 2.47, Si 2.49, Si 2.55", "H 1.91, H 1.99, C 2.34", "H 1.97, H 2.06"], "heights_over_the_clean_slab's_highest_atom_but_H_ang": [-0.38, 1.52, 2.16], "largest_move_of_a_slab_atom_but_H_ang": 0.36, "bader_charge_e": -0.11, "atoms'_Hirshfeld_moments_muB": [0.0, 0.0, 0.0], "moment_of_the_cell_muB": 0.0, "highest_filled_and_lowest_empty_level_on_the_mesh_from_the_vacuum_eV": [-3.98, -3.11], "binding_within_the_cluster_lifted_off_and_frozen_eV": 4.02, "binding_of_that_frozen_cluster_to_the_slab_eV": 1.94, "distance_to_its_periodic_image_ang": 9.4, "atoms_from_its_middle_ang": ["Pd 0.32 -0.25 -1.48", "Pd -1.22 0.80 0.42", "Pd 0.90 -0.55 1.06"], "nearest_slab_atoms_ang": ["H -2.78 0.55 -0.65", "H 1.20 0.97 -0.15", "H -2.02 2.24 -0.69", "H -0.40 -1.56 -0.16", "C 1.51 1.64 -1.10", "C -0.83 -2.19 -1.07", "C -2.82 1.58 -1.10", "Si 1.24 1.44 -3.03", "Si -0.71 -1.92 -3.01", "Si 1.28 -0.83 -3.76", "H 2.18 -2.22 -0.73", "H 1.07 2.59 -0.82", "H -1.89 -2.20 -0.83", "H 2.59 1.68 -0.96", "H -0.38 -3.16 -0.88", "H -3.77 2.00 -0.80", "H 3.44 -0.99 -0.69", "C 3.18 -1.97 -1.10"]}, "reacted": {"shape": "planar", "distances_between_neighbours_ang": [2.78, 2.79], "each_atom's_nearest_in_the_slab_ang": ["Si 2.37, Si 2.42, Si 2.44, Si 2.46, Si 2.48, Si 2.57", "Si 2.38, Si 2.42, Si 2.43, Si 2.53, Si 2.53, Si 2.72", "Si 2.37, Si 2.42, Si 2.44, Si 2.46, Si 2.48, Si 2.56"], "heights_over_the_clean_slab's_highest_atom_but_H_ang": [-2.55, -4.55, -2.54], "slab_bonds_parted": {"Si–Si": 1}, "largest_move_of_a_slab_atom_but_H_ang": 0.52, "atoms'_Hirshfeld_moments_muB": [0.0, 0.0, 0.0], "moment_of_the_cell_muB": 0.0, "highest_filled_and_lowest_empty_level_on_the_mesh_from_the_vacuum_eV": [-3.3, -2.78], "distance_to_its_periodic_image_ang": 8.1, "atoms_from_its_middle_ang": ["Pd -0.59 1.63 0.66", "Pd -0.53 -0.31 -1.34", "Pd 1.12 -1.32 0.67"], "nearest_slab_atoms_ang": ["Si 1.68 0.97 0.47", "Si 1.48 0.85 -1.89", "Si -2.81 0.68 0.58", "Si -0.82 -2.77 0.58", "Si -0.69 -2.68 -1.80", "Si -2.67 0.74 -1.80", "Si -1.03 -0.60 1.56", "Si 3.28 -0.44 1.46", "Si 1.26 3.06 1.45", "Si -0.72 4.10 0.56", "Si 3.19 -2.68 0.56", "Si -0.62 1.88 -2.61", "Si 1.32 -1.47 -2.61", "Si 1.22 -3.79 1.38", "Si -2.68 2.94 1.38", "Si -2.61 -1.50 -2.61", "H -0.22 0.34 3.73", "H 2.23 -0.40 3.71", "H -2.08 2.13 3.66"]}}, "lone_adatom": {"binding_against_the_free_atom_eV": {"r²SCAN+rVV10": 3.55, "PBEsol": 3.95, "rev-vdW-DF2": 3.05}, "in_r²SCAN+rVV10": {"each_atom's_nearest_in_the_slab_ang": ["Si 2.37, Si 2.37, Si 2.37, Si 2.49, Si 2.50, Si 2.50"], "heights_over_the_clean_slab's_highest_atom_but_H_ang": [-2.91], "largest_move_of_a_slab_atom_but_H_ang": 0.14, "atoms'_Hirshfeld_moments_muB": [0.0], "moment_of_the_cell_muB": 0.0, "highest_filled_and_lowest_empty_level_on_the_mesh_from_the_vacuum_eV": [-3.73, -2.7]}}, "free_atom's_unpaired_electrons": {"r²SCAN+rVV10": 0.0, "PBEsol": 0.0, "rev-vdW-DF2": 0.0, "HSE06+D3(BJ)": 0.0}, "bulk_metal_cohesive_energy_eV": {"r²SCAN+rVV10": 4.44, "PBEsol": 4.44, "rev-vdW-DF2": 4.02}, "clean_slab_in_r²SCAN+rVV10": {"band_edges_from_the_vacuum_on_a_3x3_mesh_through_Gamma_eV": [-3.96, -2.72]}, "other_runs": "Those of the lone adatom, the clean slab and the other references are in this pair's record of two atoms, and each smaller cluster's in its own.", "notes_on_the_results": {"doubts": ["The lone adatom lies 2.9 Å below the slab's highest atom but H, and so in the surface or a hollow of it.", "An atom of the flat cluster of 2 lies 4.7 Å below the slab's highest atom but H, and so in the surface or a hollow of it.", "An atom of the heaped cluster of 2 lies 0.6 Å below the slab's highest atom but H, and so in the surface or a hollow of it.", "In r²SCAN+rVV10 the lone adatom has sunk into the surface, while 3 of the 3 atoms of the cluster that the energies use lie over 1.5 Å higher. So its bindings against lone adatoms include the cost of bringing those up, and don't say how atoms bind when they meet on top of the surface.", "The flat cluster rests on top of the surface's caps, 2.1 Å higher than the foot of the heaped one, which reaches between them, so heaped less flat isn't a preference of shape. Starts at the lone adatom's depth left no lower intact flat one, though a flat one between them may have been missed.", "The lowest cluster of 2 lies at another depth than this size's, by over 1.5 Å. So a binding that counts from such a one includes a change of place, and can be large and of either sign.", "With 2 and 3 Pd a reacted structure lies lower in r²SCAN+rVV10, so the intact ones that the energies use are only metastable."]}, "run_times": ["relaxations with a learned potential, and not DFT, 4 runs (102 atoms): 1 to 17 s each on one shared H100.", "search for a cluster's structures on the learned potential PET-MAD-S v1.6.0 (102 atoms): 1,213 s on 8 vCPUs (AMD EPYC).", "search for a cluster's structures on the learned potential PET-OMat-S v1.0.0 (102 atoms): 625 s on 8 vCPUs (AMD EPYC).", "r²SCAN+rVV10 points of a first look at a cluster (first steps chosen on PET-MAD-S v1.6.0, corrected to them), in the DFT code, 7 runs (102 atoms): 68 to 131 s each on 8 vCPUs (AMD EPYC, AMD EPYC 9755, Intel Xeon).", "r²SCAN+rVV10 points of a first look at a cluster (first steps chosen on PET-OMat-S v1.0.0, corrected to them), in the DFT code, 12 runs (102 atoms): 65 to 307 s each on 8 vCPUs (AMD EPYC, AMD EPYC 9755, Intel Xeon).", "r²SCAN+rVV10 points of a first look at a cluster, in the DFT code, 5 runs (102 atoms): 82 to 314 s each on 8 vCPUs (AMD EPYC, AMD EPYC 9755).", "r²SCAN+rVV10 points that relax a cluster (first steps chosen on PET-OMat-S v1.0.0, corrected to them), in the DFT code, 8 runs (102 atoms): 24 to 1,590 s each on 8 vCPUs (AMD EPYC, AMD EPYC 9755, Intel Xeon).", "r²SCAN+rVV10 points that relax a cluster, in the DFT code, 3 runs (102 atoms): 20 to 50 s each on 8 vCPUs (AMD EPYC 9755).", "r²SCAN+rVV10 points that relax a cluster, with the search for lower states (first steps chosen on PET-OMat-S v1.0.0, corrected to them), in the DFT code (102 atoms): 414 s on 16 vCPUs (Intel Xeon).", "r²SCAN+rVV10 points that relax a cluster, with the search for lower states, in the DFT code, 3 runs (102 atoms): 221 to 651 s each on 16 vCPUs (AMD EPYC, Intel Xeon).", "search for a cluster's structures at the lone adatom's depth, on the learned potential PET-MAD-S v1.6.0, 3 runs (102 atoms): 86 to 119 s each on 16 vCPUs (AMD EPYC, Intel Xeon).", "search for a cluster's structures at the lone adatom's depth, on the learned potential PET-OMat-S v1.0.0, 3 runs (102 atoms): 106 to 205 s each on 16 vCPUs (AMD EPYC, Intel Xeon).", "r²SCAN+rVV10 points that relax a cluster (first steps chosen on PET-MAD-S v1.6.0, corrected to them), in the DFT code (102 atoms): 43 s on 8 vCPUs (AMD EPYC).", "r²SCAN+rVV10 points of a first look at a cluster (first steps chosen on PET-OMat-S v1.0.0, corrected to them), in the DFT code, 6 runs (102 atoms): 17 to 44 s each on one H100.", "r²SCAN+rVV10 points that relax a cluster (first steps chosen on PET-OMat-S v1.0.0, corrected to them), in the DFT code (102 atoms): 15 s on one H100.", "PBEsol points that relax a cluster, with the search for lower states (first steps chosen on PET-OMat-S v1.0.0, corrected to them), in the DFT code (102 atoms): 332 s on 16 vCPUs (Intel Xeon).", "rev-vdW-DF2 points that relax a cluster, with the search for lower states (first steps chosen on PET-OMat-S v1.0.0, corrected to them), in the DFT code (102 atoms): 175 s on 16 vCPUs (AMD EPYC).", "r²SCAN+rVV10 single points of a cluster lifted off its slab, with the search for lower states, in the DFT code, 2 runs (3 atoms): 922 to 1,122 s each on 8 vCPUs (Intel Xeon).", "PBEsol points that relax a cluster, with the search for lower states, in the DFT code (102 atoms): 170 s on 16 vCPUs (AMD EPYC).", "rev-vdW-DF2 points that relax a cluster, with the search for lower states, in the DFT code (102 atoms): 173 s on 16 vCPUs (AMD EPYC)."]}